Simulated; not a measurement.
{"formula": "AgCd2GaTe4", "space_group": "I-42m", "property": "Seebeck coefficient against doping and temperature", "of": {"carriers": "electrons"}, "method": {"name": "Boltzmann equation at a constant relaxation time, on HSE06's bands with spin–orbit coupling, as our own script fitted them to its levels and r²SCAN's", "program": "The DFT code and BoltzTraP2 26.3.1", "known_error": "In our tests on 16 doped crystals with gaps under 1 eV in r²SCAN, it missed 66 measured coefficients by 20 μV/K in the median, and nine in ten by under 70."}, "notes": ["BoltzTraP2 interpolated the bands from 129 k-points that symmetry leaves distinct, and misses further points near the edges by about 1 meV.", "Each mass is that of one parabolic band with as many electrons and the same conductivity or Seebeck coefficient.", "The values without an axis are for grains of all orientations side by side.", "While one sign of carrier conducts, the coefficient depends on how the relaxation time changes with energy, and not on its length. The second set of values has scattering in proportion to the density of states, which in doped crystals missed measurements by more, nearly always falling short, and sometimes had the wrong sign.", "Doping only moves the Fermi level in the static crystal's bands, which is crude at 10²¹ per cm³. Phonon drag and polarons are left out, and whether the crystal can be so doped or so heated isn't calculated.", "The remaining notes are on the crystal's structure and ground state.", "r²SCAN+rVV10 puts Cu's and Ag's filled d levels too high, so such a compound's gap is typically 0.6 to 1.1 eV too narrow, and can close.", "With spin–orbit coupling a gap in r²SCAN+rVV10 is usually too narrow, so it needn't be nearer the real one than the gap without."], "caution": "Some of these results are doubtful; see the notes after them.", "structure": {"cell": {"a": 6.424, "c": 12.54}, "sites": [["Ag", "2a", 0, 0, 0], ["Cd", "4d", 0, 0.5, 0.25], ["Ga", "2b", 0, 0, 0.5], ["Te", "8i", 0.2396, 0.2396, 0.3823]], "relaxed_in": "r²SCAN+rVV10", "starting_structure": "a guess, made by putting other elements into another crystal's structure, and relaxing or resizing it with learned potentials"}, "values": {"net_doping_per_cm3": [1e+18, 1e+19, 1e+20, 1e+21], "seebeck_coefficient_microvolt_per_K": {"300 K": [-204, -67, null, null], "600 K": [-294, -126, -51, null], "900 K": [-354, -176, -85, null]}, "seebeck_coefficient_with_scattering_by_density_of_states_microvolt_per_K": {"300 K": [-154, -33, null, null], "600 K": [-234, -72, 19, null], "900 K": [-286, -108, 13, null]}, "seebeck_coefficient_by_axis_microvolt_per_K": {"a": {"300 K": [-204, -68, null, null], "600 K": [-294, -126, -54, null], "900 K": [-355, -176, -91, null]}, "c": {"300 K": [-203, -67, null, null], "600 K": [-294, -125, -45, null], "900 K": [-353, -173, -71, null]}}, "conductivity_over_relaxation_time_1e18_per_ohm_m_s": {"300 K": [0.26, 2.2, null, null], "600 K": [0.23, 2.1, 12, null], "900 K": [0.21, 1.9, 11, null]}, "conductivity_over_relaxation_time_by_axis_1e18_per_ohm_m_s": {"a": {"300 K": [0.26, 2.2, null, null], "600 K": [0.23, 2.1, 12, null], "900 K": [0.21, 1.9, 12, null]}, "c": {"300 K": [0.26, 2.2, null, null], "600 K": [0.23, 2.1, 12, null], "900 K": [0.21, 1.9, 11, null]}}, "undoped_seebeck_coefficient_microvolt_per_K": {"600 K": -668, "900 K": -426}, "undoped_seebeck_coefficient_with_scattering_by_density_of_states_microvolt_per_K": {"600 K": -989, "900 K": -660}, "undoped_seebeck_coefficient_by_axis_microvolt_per_K": {"a": {"600 K": -676, "900 K": -430}, "c": {"600 K": -653, "900 K": -419}}, "undoped_conductivity_over_relaxation_time_1e18_per_ohm_m_s": {"600 K": 3e-05, "900 K": 0.0026}, "undoped_conductivity_over_relaxation_time_by_axis_1e18_per_ohm_m_s": {"a": {"600 K": 3e-05, "900 K": 0.0026}, "c": {"600 K": 3.1e-05, "900 K": 0.0026}}, "undoped_carriers_of_each_sign_per_cm3": {"600 K": 110000000000000.0, "900 K": 1e+16}, "fermi_level_above_the_conduction_band_bottom_eV": {"300 K": [0.02, 0.15, null, null], "600 K": [-0.04, 0.13, 0.49, null], "900 K": [-0.12, 0.09, 0.45, null]}, "conductivity_mass_in_electron_masses": {"300 K": [0.11, 0.13, null, null], "600 K": [0.12, 0.14, 0.23, null], "900 K": [0.14, 0.15, 0.25, null]}, "seebeck_mass_in_electron_masses": {"300 K": [0.099, 0.11, null, null], "600 K": [0.1, 0.11, 0.18, null], "900 K": [0.11, 0.12, 0.21, null]}, "highest_power_factor_over_relaxation_time_1e10_W_per_m_K2_s": {"300 K": 1.2, "600 K": 3.3, "900 K": 9.7}, "doping_at_that_power_factor_per_cm3": {"300 K": 3e+18, "600 K": 9e+18, "900 K": 1e+20}, "seebeck_coefficient_at_that_power_factor_microvolt_per_K": {"300 K": -136, "600 K": -135, "900 K": -84}, "with_a_coefficient_of_at_least_100_microvolt_per_K": {"highest_power_factor_over_relaxation_time_1e10_W_per_m_K2_s": {"900 K": 6.4}, "doping_at_that_power_factor_per_cm3": {"900 K": 4e+19}, "seebeck_coefficient_at_that_power_factor_microvolt_per_K": {"900 K": -100}}, "gap_of_these_bands_eV": 1.18}, "ground_state": {"method": "r²SCAN+rVV10", "program": "dft", "energy_above_hull_meV_per_atom": 6, "magnetic_order": "none"}, "notes_on_the_results": {"notes": ["The bands are r²SCAN's, corrected by a fit to HSE06's own levels at 35 k-points. Near the edges the fit misses a point that is left out of it by about 1 meV, on average.", "The bands have a gap of 1.18 eV, against a gap of 0.79 eV in r²SCAN with spin–orbit coupling.", "Within 0.3 eV of their bottom, the conduction bands have minima at Γ (one valley).", "The undoped values hang on the gap, and the coefficient above all on the assumption that electrons and holes have the same relaxation time. At 600 and 900 K they hold only for a perfect crystal, since a real one's defects can outnumber so few carriers. At 600 K the coefficient can be tens of μV/K off, since the sums count no state over 18 kT from the Fermi level. At 300 K the gap is too wide for the sums to give them.", "A null Seebeck coefficient at one doping is where the Fermi level would lie over 0.5 eV beyond the gap, which wasn't calculated.", "The highest power factor is sought among the dopings of 10¹⁷ to 10²¹ per cm³ that give the coefficient the carriers' own sign, and leave the Fermi level within 0.5 eV of the gap. At 900 K it is still rising at one of those limits. At 900 K its coefficient is under 100 μV/K in size, so the carriers' own conduction of heat would leave a poor thermoelectric."]}, "run_times": {"this_property": ["r²SCAN single point, 2 runs (8 atoms): 10 s (32 k-points) and 17 s (147 k-points) on 4 vCPUs (AMD EPYC).", "r²SCAN single point with band energies, 2 runs (8 atoms, 5×5×5 k-mesh): 14 s (bands at 3 k-points) and 32 s (bands at 61 k-points) on 4 vCPUs (AMD EPYC).", "r²SCAN+SOC single point with band energies, 4 runs (8 atoms, 75 k-points): from 19 s (bands at 17 k-points) to 40 s (bands at 66 k-points) on 16 vCPUs (AMD EPYC), summing to 1.9 min.", "r²SCAN+SOC single point with band energies (8 atoms, 75 k-points, bands at 5 k-points): 38 s on 4 vCPUs (AMD EPYC).", "Gaussian-process model of a hybrid's correction to the bands, 3 runs: 1 to 2 s each on 4 vCPUs, summing to 4 s.", "HSE06+SOC single point with band energies, 2 runs (8 atoms, 16 k-points, light settings): 4.2 min (bands at 12 k-points) and 4.3 min (bands at 18 k-points) on 16 vCPUs (AMD EPYC).", "BoltzTraP2, band interpolation and Boltzmann transport (8 atoms, 10 bands, 129 irreducible k-points): 11 s on 4 vCPUs (Intel Xeon).", "BoltzTraP2, band interpolation and search for valleys (8 atoms, 10 bands, 129 irreducible k-points): 9 s on 4 vCPUs (Intel Xeon).", "Together these used 2.9 vCPU-hours."]}}